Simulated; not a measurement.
{"material": "Fm-3m Cu(100) on P-1 HfZrO₄(001) [baddeleyite (001)]", "family": "metals on semiconductors and insulators", "design": {"substrate": "HfZrO4", "film": "Cu", "fit": 1}, "method": "One abrupt interface between two stoichiometric slabs in vacuum, at 0 K, with the film strained to the substrate. Indices are on the axes of each space group's standard setting. Each crystal was relaxed beforehand in r²SCAN+rVV10 in VASP. The learned potential PET-MAD ranked its faces and endings, and with D3 chose the arrangement, and but for magnetic metals and some other magnets set the film's thinning and inner displacements and each slab's far face, which DFT holds as they are. r²SCAN+rVV10 in our DFT code (PAW, 480 eV, dipole correction) relaxed up to 6 Å on each side of the interface, and the same atoms of each slab alone, for up to three pairs of endings. The values are those of the pair with the highest work of separation less the cost of its two cuts, which is the potential's less what the bare slabs gain in DFT. Band edges are those of the unstrained bulk crystals in HSE06, plus any spin–orbit shift from r²SCAN in VASP, lined up by the atoms' potentials in each slab's middle, and followed to the interface along any field there.", "check_against_measurements": {"summary": "The barriers were compared with published measurements on 249 pairs, whatever face was measured and with a pair's two barriers related by its measured gap, and were 0.45 eV off for electrons and 0.53 for holes (root mean square), with the largest misses on wide gaps. Their differences between two substrates under one metal beat predicting none, though for electrons only narrowly without the gaps of over 5 eV, but those between two metals on one substrate didn't: they were 0.44 eV off against 0.38, though 70% of those measured at 0.2 eV or more had the right sign. The works were compared with those of 62 pairs, mostly from liquid drops on ceramics or glass and then raised by 28% (the median by which the solid metals' calculated surface energies exceed their liquids' measured surface tensions), and were 0.76 J/m² too high on average, most of all on nitrides, SiC and diamond, and their differences were worse than predicting none (1.04 against 0.54 J/m²). The dipole is unchecked. Where two metals' barriers were calculated to differ by 0.65 eV or more, the measured difference was typically a third of that, so a ranking of metals is the calculation's, and may not hold in real contacts. The 25 electron barriers that were calculated at 0.6 eV or less, with 1.5 eV or more for holes, were 0.5 eV too low on average. About a fifth of the library was added after this comparison: most of its magnets, ordered alloys and semimetals, every crystal of over 24 atoms, and those with Pr, Nd or a noble gas. Eleven electron barriers with those metals, seven of them Cr's, were then 0.77 eV off, or 0.43 without Cr on BN, which was 2.2 eV too low. Three more were stopped unfinished.", "properties": {"electron barrier": {"bar": "missed, with an error in a change of substrate of 0.63 eV, against a bar of 0.40 and 1.31 for predicting no change", "least_change_taken_as_resolved": "0.65 eV"}, "hole barrier": {"bar": "missed, with an error in a change of substrate of 0.80 eV, against a bar of 0.40 and 1.71 for predicting no change", "least_change_taken_as_resolved": "0.8 eV"}}, "failed": {"a barrier's change between two metals on one substrate": "an error of 0.44 eV, against a bar of 0.40 and 0.38 for predicting no change", "work of separation": "an error in a change of 1.04 J/m², against a bar of 0.45 and 0.54 for predicting no change"}}, "warnings": ["HfZrO₄ is a small ordered cell, which stands for a crystal whose mixed atoms are usually disordered. Its gap and band edges may differ from a random one's by a few tenths of an eV.", "Nothing tests how far the two crystals would react in time, or whether this interface could be grown. Other faces, endings or oxygen contents can give very different values."], "caution": "Some of these results are doubtful; see the notes after them.", "substrate": {"formula": "HfZrO4", "space_group": "P-1", "lattice_lengths_A": [5.118, 5.194, 5.295], "face": "(001)", "cells_in_the_ending": 1, "outer_planes_before_relaxing": "O, ZrO at 0.8 Å, HfO at 1.6 Å, O₂ at 2.5 Å (the cut goes through a plane of O₂, and leaves it partly filled, with O)", "on_the_relaxed_bare_face": "each element's outermost atom lies at a depth of 0.0 Å for O, 0.9 Å for Zr and 1.2 Å for Hf", "hse06_gap_eV": 5.37, "r2scan_rvv10_gap_without_spin_orbit_coupling_eV": 4.29, "spin_orbit_coupling_included": true, "bare_ionisation_energy_eV": 8.3, "bare_electron_affinity_eV": 2.93}, "film": {"formula": "Cu", "space_group": "Fm-3m", "lattice_lengths_A": [3.569, 3.569, 3.569], "face": "(100)", "cells_in_the_ending": 1, "outer_planes_before_relaxing": "Cu, Cu at 1.8 Å", "note": "The lattice lengths are the unstrained crystal's, and the bare levels the strained film's.", "bare_work_function_eV": 4.57}, "fit": "4 cells of Cu(100) on 1 of HfZrO₄(001), with [01-1] along [100], in 26.6 Å² and 76 atoms; the film is strained by +2.9% and +1.4% in the plane and −3.1% along its normal", "values": {"electron_barrier_eV": 1.35, "hole_barrier_eV": 4.02, "work_of_separation_J_per_m2": 1.3, "shortest_distance_across_A": 2.02, "interface_dipole_eV": 0.29}, "standard_errors": {}, "definitions": {"electron_barrier_eV": "The substrate's conduction edge less the Fermi level.", "hole_barrier_eV": "The Fermi level less the substrate's valence edge.", "work_of_separation_J_per_m2": "The energy to part the interface into two relaxed slabs, with the film still strained.", "shortest_distance_across_A": "The shortest distance between an atom of the substrate and one of the film.", "interface_dipole_eV": "How far joining raises the film's levels against the substrate's, from where a common vacuum level puts them."}, "search": ["the learned potential PET-MAD, with D3's dispersion, relaxed 32 placings of 2 pairs of endings, and has a work of separation of 1.61 J/m² for this one", "HfZrO₄ ends, before relaxing and in one cell of its face, in O, ZrO at 0.8 Å, HfO at 1.6 Å, O₂ at 2.5 Å (the cut goes through a plane of O₂, and leaves it partly filled, with O)", "HfZrO₄'s indices are on its ordered cell's axes, and its (001) is the (001) face of its parent baddeleyite"], "other_endings": ["in the same DFT with HfZrO₄ ending in O, HfO at 0.8 Å, ZrO at 1.5 Å, O₂ at 2.5 Å (the cut goes through a plane of O₂, and leaves it partly filled, with O), which ranks 0.05 J/m² behind: electron barrier 1.33 eV, hole barrier 4.04 eV, dipole +0.25 eV and work of separation 1.30 J/m², with a bare ionisation energy of 8.36 eV for HfZrO₄ and Cu–O nearest across (its joined cell's furthest atom, of O, moved 0.30 Å)"], "bonding": "shortest distance across 2.02 Å (Cu–O, the film's atom first); contacts within 1.17 times their covalent radii and 0.7 Å of both atoms' shortest: Cu–O 11.3 per nm² at 2.02–2.15 Å, Cu–Zr 3.8 per nm² at 2.87 Å", "structure": {"cell_A": [[5.118, 0.0, 0.0], [0.012, 5.194, 0.0], [0.0, 0.0, 46.08]], "symbols": "O O Zr Hf O O O O Hf Zr O O O O Zr Hf O O O O Hf Zr O O O O Zr Hf O O O O Hf Zr O O O O Zr Hf O O O O Hf Zr O O Cu Cu Cu Cu Cu Cu Cu Cu Cu Cu Cu Cu Cu Cu Cu Cu Cu Cu Cu Cu Cu Cu Cu Cu Cu Cu Cu Cu", "substrate_atoms": 48, "positions_from_the_learned_potential_A": [[2.81, 3.72, 6.91], [5.11, 1.07, 7.25], [1.57, 5.01, 7.8], [3.94, 2.48, 8.09], [0.36, 3.68, 8.57], [2.36, 1.36, 8.97], [2.75, 4.0, 9.48], [4.69, 1.72, 10.02], [1.27, 2.86, 10.39], [3.51, 0.26, 10.77], [0.07, 4.31, 11.14], [1.92, 1.36, 11.73], [2.39, 3.86, 12.04], [4.22, 0.89, 12.73], [0.84, 5.0, 13.0], [3.05, 2.41, 13.43], [4.78, 3.48, 13.71], [1.48, 1.3, 14.41], [1.98, 3.94, 14.63], [3.81, 1.76, 15.33], [0.41, 2.83, 15.61], [2.62, 0.24, 16.04], [4.36, 4.34, 16.31], [1.04, 1.37, 17.02], [1.56, 3.86, 17.24], [3.35, 0.88, 17.95], [5.09, 4.99, 18.23], [2.19, 2.4, 18.65], [3.91, 3.47, 18.93], [0.62, 1.28, 19.63], [1.12, 3.93, 19.85], [2.94, 1.75, 20.55], [4.67, 2.82, 20.83], [1.76, 0.23, 21.26], [3.5, 4.33, 21.53], [0.19, 1.35, 22.26], [0.69, 3.85, 22.54], [2.51, 0.89, 23.17], [4.22, 4.97, 23.46], [1.31, 2.36, 23.86], [3.06, 3.45, 24.19], [4.93, 1.23, 24.83], [0.29, 3.87, 25.27], [2.15, 1.62, 25.75], [3.78, 2.75, 26.06], [1.02, 0.2, 26.5], [2.76, 4.27, 26.88], [4.72, 1.49, 27.38], [3.21, 4.09, 39.17], [4.49, 2.79, 37.51], [3.21, 4.09, 35.78], [4.49, 2.79, 34.08], [3.2, 4.09, 32.4], [4.45, 2.81, 30.68], [3.15, 4.11, 28.85], [0.65, 4.09, 39.17], [1.93, 2.79, 37.51], [0.65, 4.09, 35.78], [1.93, 2.79, 34.08], [0.66, 4.09, 32.38], [1.96, 2.78, 30.67], [0.62, 4.09, 29.08], [3.21, 1.49, 39.17], [4.48, 0.19, 37.51], [3.21, 1.49, 35.78], [4.48, 0.19, 34.08], [3.21, 1.49, 32.41], [4.45, 0.18, 30.69], [3.22, 1.5, 28.93], [0.65, 1.49, 39.17], [1.92, 0.19, 37.51], [0.65, 1.49, 35.78], [1.92, 0.19, 34.08], [0.64, 1.5, 32.36], [1.95, 0.2, 30.67], [0.71, 1.48, 29.03]], "relaxed_positions_A": [[2.81, 3.72, 6.91], [5.11, 1.07, 7.25], [1.57, 5.01, 7.8], [3.94, 2.48, 8.09], [0.36, 3.68, 8.57], [2.36, 1.36, 8.97], [2.75, 4.0, 9.48], [4.69, 1.72, 10.02], [1.27, 2.86, 10.39], [3.51, 0.26, 10.77], [0.07, 4.31, 11.14], [1.92, 1.36, 11.73], [2.39, 3.86, 12.04], [4.22, 0.89, 12.73], [0.84, 5.0, 13.0], [3.05, 2.41, 13.43], [4.78, 3.48, 13.71], [1.48, 1.3, 14.41], [1.98, 3.94, 14.63], [3.81, 1.76, 15.33], [0.41, 2.83, 15.61], [2.62, 0.24, 16.04], [4.36, 4.34, 16.31], [1.04, 1.37, 17.02], [1.56, 3.86, 17.24], [3.35, 0.88, 17.95], [5.09, 4.99, 18.23], [2.19, 2.4, 18.65], [3.91, 3.47, 18.93], [0.62, 1.28, 19.63], [1.12, 3.93, 19.85], [2.94, 1.75, 20.55], [4.67, 2.82, 20.83], [1.76, 0.23, 21.26], [3.5, 4.33, 21.53], [0.19, 1.36, 22.23], [0.69, 3.85, 22.51], [2.5, 0.87, 23.16], [4.22, 4.96, 23.47], [1.32, 2.36, 23.87], [3.06, 3.44, 24.16], [4.92, 1.23, 24.81], [0.28, 3.87, 25.23], [2.14, 1.65, 25.75], [3.78, 2.76, 26.08], [1.0, 0.19, 26.49], [2.77, 4.31, 26.82], [4.73, 1.5, 27.36], [3.26, 4.13, 39.23], [4.53, 2.83, 37.56], [3.26, 4.13, 35.84], [4.53, 2.83, 34.14], [3.24, 4.13, 32.43], [4.5, 2.85, 30.67], [3.21, 4.15, 28.83], [0.7, 4.13, 39.23], [1.97, 2.83, 37.56], [0.7, 4.13, 35.84], [1.97, 2.83, 34.14], [0.71, 4.13, 32.41], [2.01, 2.83, 30.66], [0.66, 4.13, 29.04], [3.25, 1.53, 39.23], [4.53, 0.23, 37.56], [3.25, 1.53, 35.84], [4.53, 0.23, 34.14], [3.25, 1.53, 32.43], [4.5, 0.22, 30.69], [3.27, 1.54, 28.93], [0.69, 1.53, 39.23], [1.97, 0.23, 37.56], [0.69, 1.53, 35.84], [1.97, 0.23, 34.14], [0.68, 1.53, 32.39], [2.0, 0.24, 30.66], [0.76, 1.52, 29.02]], "largest_force_eV_per_A": 0.062}, "notes_on_the_results": {"known_limit": "Against measurements of liquid metals on crystals with a gap, this method's works of separation did worse than predicting no change. They are those of ideal, clean faces, and can be many times the measured ones, above all on diamond, SiC and nitrides. ", "warnings": ["HfZrO₄'s bare levels, and so the dipole, are those of its partly filled plane, and may be far from a real surface's. So may the line-up, where the crystals hardly bond."]}, "run_times": ["structure search with the learned potential PET-MAD and D3 (76 atoms): 97 s on 16 vCPUs (Intel Xeon).", "r²SCAN+rVV10 potentials and edges of a bulk crystal in our DFT code (12 atoms): 6 s on 16 vCPUs (AMD EPYC).", "HSE06 band edges of a bulk crystal in our DFT code (12 atoms): 9 s on 16 vCPUs (AMD EPYC).", "r²SCAN+rVV10 relaxation of a slab in our DFT code, 5 runs (28 to 76 atoms): 49 to 631 s each on 16 vCPUs (AMD EPYC, Intel Xeon).", "r²SCAN+rVV10 single point of a slab in our DFT code, 5 runs (28 to 76 atoms): 29 to 230 s each on 16 vCPUs (AMD EPYC, Intel Xeon)."]}